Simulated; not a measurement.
{"reaction": "BI2CH3 + HI → BI3 + CH4", "what": "Protolysis in the gas: the I of HI takes the place of CH3 on B, and that leaves with its H.", "about": "One reaction of two uncharged molecules in the gas. The first is a precursor for atomic layer or chemical vapour deposition, a fragment of one or the product of its earlier exchanges, and the other a co-reactant, etchant, by-product or radical that it may meet. Such reactions run where doses overlap, and are only analogues of those on a surface. The reaction was listed by rule, so the same pair may react faster in another way, and its molecules may never have been made. Each is taken as a monomer, though some, such as BH3 and many of Al's, dimerise. Formulas show which atoms are joined, and no multiple bonds.", "method": {"program": "PySCF 2.15.1, in Gaussian basis sets with density fitting. Elements beyond Kr have scalar-relativistic core potentials, and lighter ones no relativity.", "search": "The learned potential OrbMol-v2 searched each molecule's shapes, conformers and spins. It sought the path from random guesses with the bonds half made, and by drawing the free molecules together, and followed each saddle down on both sides. Isomers of one complex are taken to interconvert freely.", "structures": "The lowest few forms of each molecule and the lowest path's saddles were relaxed in ωB97X-D3(BJ), in def2-TZVP with def2-SVP on C and H. So were that path's intermediates, and the reactants' complex and the deepest one where the potential binds them by over 34 kJ/mol, in one whole spin. That functional also gave the harmonic vibrations (by finite differences), the dipoles, the Mayer bond orders and the Hirshfeld charges, whose free atoms are spherical, spin-restricted Hartree–Fock ones.", "energies": "Single points on those structures in def2-TZVPD, with no counterpoise correction. ωB97M-V is the main method, and each molecule has the spin that is lowest in it. Open shells are unrestricted, and so is a singlet saddle, pair's complex or molecule with a partly filled d shell, where ωB97X-D3(BJ) finds that lower. Those states were tested for stability only in that functional, from which the others start. The d⁰ molecules of Cr, Ru and Os were tested too, unless a doubt says otherwise, but are taken as open shells only where all four functionals prefer that by 8 kJ/mol or more, since exact exchange favours it. Other singlet molecules are restricted and untested. r²SCAN has no exact exchange, and usually puts barriers too low. Spin–orbit coupling is left out, but for the levels of free O, OH and halogen atoms, which are from separate first-order PBE0 runs in our DFT code.", "CCSD(T)": "On restricted Hartree–Fock orbitals with a frozen core, in def2-TZVPP, plus MP2's change on going to def2-QZVPP. It isn't extrapolated to a complete basis. Transition metals' outer s and p shells, and the d shells of Ga to Br and In to I, are correlated in these valence bases with no counterpoise correction, which overbinds their saddles and complexes (by up to 26 kJ/mol, or 39%, in a few tests in MP2).", "thermal_terms": "Ideal gases at 1 bar, of rigid rotors with unscaled harmonic vibrations, each in one conformer. The entropy of modes under about 100 cm⁻¹ is damped by Grimme's formula. All the methods share these terms.", "rates": "Transition-state theory from the free reactants over each saddle, with Eckart's tunnelling. That is in series with their meeting, as hard spheres 5 Å across, and with the products' parting, by detailed balance with such a meeting (or for a single product, with its falling apart at kT/h). They're forward rates, in the limit of high pressure, with any complex in a steady state. An error of 10 kJ/mol changes one eightfold at 300 °C. The shared entropies' error can be tenfold too, and isn't in the spread."}, "known_errors": ["Against measurements on small molecules, ωB97M-V missed three of our five marks. Its reaction enthalpies are off by 7 kJ/mol on average (8%) in 27 cases with no transition metal, which passed, and by 20 (24%) in 14 with one, which missed. Its 16 rates of abstraction are off threefold on average, which passed. Its 12 other rates are off twentyfold, and their changes between like cases by 106%, which missed. The worst are its only two of transition metals: Ti(NMe2)4 with NH3 is ten million times too slow, for no known reason, and Fe(CO)4 with H2, which changes spin, 20,000 times too fast. Its 20 activation energies are off by 7 kJ/mol (42%), which missed. In that order CCSD(T), which lacks that Ti case, is off by 6%, 16%, elevenfold, eightfold and 21%. Four more cases have no calculated rate. Nearly all the rates are of silanes and germanes, and none is of Mo, W, Ru, Rh or Ir, nor of an exchange between centres, a silylation, an addition to an oxo or a transfer of O.", "In 47 random cases with a rate, most of them small, a separate search from other random starts gave one over ten times higher in 1 (2%), by 300,000 times, and over ten times lower in 2.", "DFT refines only the potential's lowest saddle for a stage, unless that fails. "], "molecules": {"BI2CH3": {"spin": "singlet", "reacting_bonds": ["B–C 1.55 Å, order 1.23"], "charges_e": ["B +0.09"], "dipole_D": 1.39, "symmetry_number": 1}, "HI": {"spin": "singlet", "reacting_bonds": ["H–I 1.61 Å, order 0.99"], "dipole_D": 0.51, "symmetry_number": 1}, "BI3": {"spin": "singlet", "reacting_bonds": ["B–I 2.10 Å, order 1.35"], "charges_e": ["B +0.01"], "dipole_D": 0.0, "symmetry_number": 6}, "CH4": {"spin": "singlet", "reacting_bonds": ["H–C 1.10 Å, order 1.00"], "dipole_D": 0.0, "symmetry_number": 12}}, "reaction_enthalpy_at_298_K_kJ_mol": {"ωB97M-V": -33.7, "PW6B95-D3(BJ)": -44.3, "PBE0-D3(BJ)": -40.2, "r²SCAN-D4": -41.1, "CCSD(T)": -43.3, "range": "10.6 kJ/mol, 26% of their mean size", "signs": "agree"}, "of_which_zero_point_kJ_mol": 7.9, "reaction_entropy_at_298_K_J_mol_K": -25.3, "ωB97M-V_reaction_free_energy_at_1_bar_kJ_mol": {"100 °C": -24.3, "200 °C": -21.7, "300 °C": -18.9, "400 °C": -16.0}, "paths": [{"whole_spin": "singlet", "tries": 192, "path": "The lowest found. A lower one may exist.", "stages": [{"saddle_between": "the reactants' complex and the products' complex, by descents in DFT", "imaginary_mode_cm-1": "885i", "enthalpy_over_the_free_reactants_at_298_K_kJ_mol": {"ωB97M-V": 117.4, "PW6B95-D3(BJ)": 107.7, "PBE0-D3(BJ)": 93.2, "r²SCAN-D4": 100.3, "CCSD(T)": 109.5, "range": "24.2 kJ/mol, 23% of their mean size", "signs": "agree"}, "of_which_zero_point_kJ_mol": 3.9, "entropy_at_298_K_J_mol_K": -162.6, "parting": ["B–C 1.71 Å, order 0.85", "H–I 1.86 Å, order 0.46"], "forming": ["B–I 2.45 Å, order 0.68", "H–C 1.46 Å, order 0.27"], "other_bonds_between_the_two": ["B–H 1.40 Å, order 0.26"], "charge_on_the_first_reactants_atoms_e": -0.09, "structure_Å": "C 0.00 0.00 0.00; H 0.11 -0.62 0.90; H 0.06 -0.66 -0.88; H -0.97 0.51 0.06; B 1.38 0.96 0.31; I 1.08 2.17 2.06; I 3.17 -0.22 0.16; I 1.44 2.52 -1.58; H 0.53 1.10 -0.80"}]}], "rates": {"°C": [100, 200, 300, 400], "log10_rate_constant_cm3_per_molecule_and_s": {"ωB97M-V": [-31.1, -27.5, -25.2, -23.5], "PW6B95-D3(BJ)": [-29.8, -26.5, -24.3, -22.7], "PBE0-D3(BJ)": [-27.7, -24.9, -23.0, -21.6], "r²SCAN-D4": [-28.7, -25.7, -23.6, -22.2], "CCSD(T)": [-30.0, -26.7, -24.5, -22.9], "range": [3.4, 2.6, 2.2, 1.9]}, "ωB97M-V_log10_chance_per_collision": [-21.5, -18.0, -15.6, -14.0], "ωB97M-V_limited_at_300_°C_by": "a saddle", "ωB97M-V_tunnelling_factor_at_the_highest_saddle": [1.7, 1.4, 1.2, 1.2]}, "run_times": ["search over shapes, conformers and spins, with the learned potential OrbMol-v2, 4 runs (2 to 7 atoms): 7 to 38 s each on 4 vCPUs (AMD EPYC, Intel Xeon).", "ωB97X-D3(BJ) relaxations and vibrations, and single points in four functionals, in PySCF, 2 runs (4 to 7 atoms): 131 to 229 s each on 8 vCPUs (AMD EPYC, Intel Xeon).", "ωB97X-D3(BJ) relaxations and vibrations, and single points in four functionals, in PySCF, 2 runs (2 to 5 atoms): 11 to 15 s each on 4 vCPUs (AMD EPYC).", "search for a reaction's path, with the learned potential OrbMol-v2, 2 runs (9 atoms): 113 to 514 s each on 16 vCPUs (AMD EPYC, Intel Xeon).", "ωB97X-D3(BJ) saddle search and vibrations, and single points in four functionals, in PySCF (9 atoms): 1,568 s on 8 vCPUs (AMD EPYC).", "CCSD(T) in a triple-zeta basis, and MP2 in that and a quadruple-zeta one, in PySCF (9 atoms): 993 s on 16 vCPUs (AMD EPYC).", "CCSD(T) in a triple-zeta basis, and MP2 in that and a quadruple-zeta one, in PySCF, 2 runs (4 to 7 atoms): 252 to 408 s each on 8 vCPUs (AMD EPYC).", "CCSD(T) in a triple-zeta basis, and MP2 in that and a quadruple-zeta one, in PySCF, 2 runs (2 to 5 atoms): 5 to 7 s each on 4 vCPUs (AMD EPYC)."]}